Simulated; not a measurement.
{"formula": "FePd4Au3", "space_group": "P4/mmm", "property": "orbital make-up of the electronic states", "method": {"name": "r²SCAN, with Löwdin's projections of the states", "program": "our DFT code", "known_error": "In our tests on 61 crystals, our DFT code and VASP agreed within 0.05 eV on a centre and 1 point on a share nine times in ten, but another choice of orbitals often changes a share by 10 to 60% of itself, and typically moves a centre by 0.1 eV, or by 0.3 for an early metal's d and 0.7 for a metal's p."}, "notes": ["Our DFT code projects the states on free atoms' orbitals, made orthogonal by Löwdin's method, and our own script averages over energy, so counts and shares are approximate.", "A shell's centre is the mean energy of the middle 80% of its filled states, over all its element's atoms, and its marks are the means around their 10% and 90% points. Its count includes its share of the bonds, so a formally empty shell has one too.", "Energies are from the Fermi level, and states are counted down to −12 eV. A shell may have gaps between its marks, so its centre is a mean and needn't be a level. Weight in a distant band can pull a mark far out, and the centre too.", "Densities of states are of both spins, and are converged to about 5%, except beside narrow peaks and in dips. Those at the Fermi level are averaged over about 0.1 eV, so beside a steep edge they take in its tail.", "The rest of the states lies in shells that aren't named, such as most elements' outer s, or in no orbital, as between the atoms. Most metals' empty p shells aren't projected on, so their neighbours' counts and shares take in part of that weight.", "These states are calculated without spin–orbit coupling, which would split Au 5d.", "The remaining notes are on the crystal's structure and ground state.", "r²SCAN can give a metal moments that are too large, or that the real one lacks, and can choose the wrong order."], "structure": {"cell": {"a": 4.047, "c": 7.631}, "sites": [["Fe", "1a", 0, 0, 0], ["Pd", "4i", 0, 0.5, 0.2377], ["Au", "1b", 0, 0, 0.5], ["Au", "1c", 0.5, 0.5, 0], ["Au", "1d", 0.5, 0.5, 0.5]], "relaxed_in": "r²SCAN", "starting_structure": "a guess, made by putting other elements into another crystal's structure, and relaxing or resizing it with learned potentials"}, "values": {"filled_shells": {"Fe 3d": {"electrons_per_atom": 6.3, "centre_eV": -3.98, "lower_mark_eV": -5.6, "upper_mark_eV": -1.3}, "Pd 4d": {"electrons_per_atom": 9.4, "centre_eV": -2.44, "lower_mark_eV": -5.1, "upper_mark_eV": -0.8}, "Au 5d": {"electrons_per_atom": 9.7, "centre_eV": -4.17, "lower_mark_eV": -5.8, "upper_mark_eV": -1.5}}, "states_at_the_fermi_level_per_eV_per_atom": 0.31, "mean_states_per_eV_per_atom_in_ranges_from_the_fermi_level": {"−1.5 to 0 eV": 1.27, "−0.3 to 0 eV": 0.5, "0 to 0.3 eV": 0.27, "0 to 1.5 eV": 0.53}, "shares_at_the_fermi_level_percent": {"Pd 4d": 40, "Fe 3d": 13, "Au 5d": 13, "the rest": 34}, "states_at_the_fermi_level_per_eV_per_atom_of_its_element": {"Fe 3d": 0.33, "Pd 4d": 0.25, "Au 5d": 0.11}}, "ground_state": {"method": "r²SCAN", "program": "our DFT code", "energy_above_hull_meV_per_atom": 0, "magnetic_order": "ferromagnetic"}, "notes_on_the_results": {"notes": ["Within 1.5 eV of the Fermi level the density of states, per eV and atom and averaged over about 0.1 eV, is highest (1.89) at the lower end of that range. Within 1.5 eV of the Fermi level it is lowest (0.27) at +0.20 eV."]}, "run_times": {"this_property": ["Our DFT code, r²SCAN single point with density of states (8 atoms, 405 k-points, 2,304-point k-mesh for the density of states, spin-polarised): 33 s on 16 vCPUs (AMD EPYC)."]}}